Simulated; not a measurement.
{"what": "One Ar atom of 50 eV hits a rearranged form of amorphous Al₂O₃ with F, along the normal, as an ion from a plasma would", "aimed_at": "a point 0.1 Å from the highest atom, which is F", "series": "Other records change one of the energy, the projectile, the angle, the aim and the surface.", "method": "Born–Oppenheimer dynamics on r²SCAN forces from plane-wave PAW DFT in VASP, at a cutoff of 400 eV, with the PAW files Al_GW, O_GW_new, H_GW, F_GW_new and Ar_GW, the Γ point, Gaussian smearing of 0.08 eV and no dipole correction. Our script moved the atoms by velocity Verlet, with a varying time step. The slab was relaxed in r²SCAN, to forces of 0.04 eV/Å, and starts at rest, with no thermal or zero-point motion. The Ar arrives as a neutral atom with 50 eV far from the surface, and stands for an ion that has been neutralised on its way in. The atoms at the slab's back are on weak springs, with friction and a mass of at least 16 daltons, so that they take up the shock as a deep solid would. Atoms over 6.0 Å to the side of the first contact have a weaker friction, which takes up what would have spread sideways, unless the projectile has touched them or they're off their sites. Spin-polarised states are tried as atoms come loose. They're also tried every 70 steps while a bond is broken. From 101 fs on, up to 32 more trials come every four steps while a recoil of B, C, N, O, S, Se, Mo or W that has been torn from its bonds has no moment, or has come back with a high spin (when a lower one is tried), and up to 20 of them every ten steps while a bond is broken and there's no spin. A torn recoil counts as loose. If a trial's state is lower, and the atom or group that gains the moment is loose, that gets the difference back as motion, having been pulled back by too high a state. Otherwise the difference is lost. Whatever comes clear of the slab is taken out of the cell, and its energy is corrected for the rest of its way by calculating it and the slab apart. The run ends 60 fs after the last atom had 1 eV or was on its way out, or at a limit of time or steps. It goes on for up to 510 fs after the hardest collision while a halogen, or a projectile heavier than He, is driven in and most of the energy is potential, since it may then rebound. If a bond has changed, an atom other than H is over 2 Å from its place, or the slab has gained or lost an atom, it's then relaxed with its back held, which is a sudden quench.", "surface": "The slab was cut from a glass that the learned potential PET-MAD-S 1.6 quenched from the melt, and that r²SCAN+rVV10 relaxed to zero stress. Its lower part is held, and carries three split water molecules. That potential placed the water, and annealed the slab, and r²SCAN+rVV10 then chose among several forms. The top's F atoms took the places of the hydroxyls from four split water molecules. This is one patch of 1.1 nm² of one glass, whose sites differ from each other and from other patches'. All that, and any count in its name, describes the surface as it was first made. A further search with nothing added, on learned potentials and then in DFT, found a rearranged form, which is the start here. Its energy against the first, in eV a cell, is -1.16 in r²SCAN+rVV10, -1.45 in RPBE and -1.20 in rev-vdW-DF2. Back bonds broken: 5 Al–O and 3 Al–F. New ones: 3 Al–F and 3 Al–O. Some F has gone into the slab, down to 3.6 Å under its top cation. A real surface needn't have this form. For this impact it was repeated sideways, to 2 times the area. The cell is Al₇₂O₁₀₆F₁₆H₁₂, over 222 Å², and 11.4 Å thick. Here only 60 atoms count as its back, and the rest are free.", "known_errors": "This is one trajectory, and no yield or mean. The first collision changes smoothly with the aim and the energy, but what leaves and what damage stays can change wholly with a shift of a few tenths of an Å, as a real surface's vibrations would bring. The surface is undamaged, where one under a plasma is soon disordered. The electrons stay in their ground state, so an ion's neutralisation energy and any heating of the electrons are left out. Along the part of its path that lies no more than 1 Å outside the slab, Lindhard and Scharff's formula puts the projectile's loss to them at 1.0 eV (2% of its energy), which is only a rough guide for so slow an atom, and ignores the slab's gap, which should lessen it. The usual cells' sizes and frictions were tested with the learned potential NEP89 and a ZBL repulsion, on 780 impacts of Ar at 25 to 75 eV on 13 surfaces, against cells of about 800 to 1,500 atoms, which for the amorphous ones were wider but no deeper. The projectile's fate was the same in 97%, and the energy that it kept differed by a mean 0.4% of the impact's. Where either cell lost an atom off its top, both lost as many in about 70%. The counts of broken bonds differed by 28% of their mean. This sort of impact hasn't been checked against measurements.", "depths": "Depths count down from the host's top, which is the highest atom of its own elements in the slab at rest, outside any loose molecule, and are negative above that. Bonds are judged by distance.", "first_atoms_near_the_line_of_flight_in_r²SCAN": [{"atom": "F", "depth_Å": -1.32, "off_the_line_by_Å": 0.07, "bonded_to": "1 Al", "its_shortest_bond_Å": 1.64, "Bader_charge_e": -0.85}, {"atom": "Al", "depth_Å": 0.03, "off_the_line_by_Å": 0.98, "bonded_to": "3 O and 1 F", "its_shortest_bond_Å": 1.64, "Bader_charge_e": 2.48}, {"atom": "O", "depth_Å": 0.72, "off_the_line_by_Å": 1.9, "bonded_to": "3 Al", "its_shortest_bond_Å": 1.74, "Bader_charge_e": -1.63}, {"atom": "O", "depth_Å": 1.09, "off_the_line_by_Å": 1.57, "bonded_to": "3 Al", "its_shortest_bond_Å": 1.83, "Bader_charge_e": -1.65}], "outcome_in_r²SCAN": "The Ar is reflected, and keeps 1.06 eV (2.1% of its energy). Nothing else leaves within 402 fs. Once relaxed, atoms of the slab that have moved by over 1 Å: 1 Al and 2 F (the deepest began level with the host's top), of which 1 took a like atom's place. The furthest move is 5.46 Å. Bonds between its remaining atoms that are broken: 3 Al–F and 1 Al–O. New ones: 3 Al–F (1.65 to 1.80 Å).", "the_trajectory_in_r²SCAN": {"fs": 402, "steps": 187, "the_projectile's_greatest_depth_Å": 0.85, "its_closest_approaches_Å": {"Al": 2.41, "F": 1.3, "O": 2.31}, "what_came_clear": [{"what": "Ar", "through": "the top", "clear_after_fs": 342, "kinetic_energy_far_away_eV": 1.06, "degrees_from_the_normal": 29, "turned_by_degrees": 151, "cost_of_the_rest_of_its_way_when_taken_out_eV": 0.03}], "greatest_kinetic_energy_of_one_of_the_slab's_atoms_eV": {"Al": {"in_the_trajectory": 5.94, "from_a_head-on_collision_of_two_free_atoms": 48.12}, "O": {"in_the_trajectory": 3.3, "from_a_head-on_collision_of_two_free_atoms": 40.84}, "F": {"in_the_trajectory": 33.71, "from_a_head-on_collision_of_two_free_atoms": 43.68}}, "where_the_energy_is_at_the_end_eV": {"the_motion_of_all_that_left": 1.07, "the_motion_of_all_that_stayed": 10.05, "potential_energy": 12.64, "taken_up_by_friction": 26.62, "lost_by_the_total's_error": -0.38}, "some_steps": {"columns": ["fs", "the projectile's depth, Å", "its kinetic energy, eV", "its nearest atom, Å", "the slab's kinetic energy, eV", "the potential energy, eV"], "rows": [[0.8, -4.54, 50.01, "F 3.22", 0.0, -0.01], [5.0, -3.89, 49.85, "F 2.57", 0.0, 0.14], [9.2, -3.25, 47.76, "F 1.94", 0.05, 2.15], [14.3, -2.52, 30.21, "F 1.36", 4.05, 15.74], [16.2, -2.32, 20.84, "F 1.30", 9.73, 19.44], [22.5, -1.89, 4.25, "F 1.77", 37.17, 8.51], [38.6, -1.29, 2.76, "O 2.80", 36.55, 10.56], [56.5, -0.69, 1.98, "O 2.33", 26.82, 21.0], [107.3, 0.37, 1.14, "O 2.57", 16.52, 28.34], [198.0, 0.45, 1.02, "F 2.58", 15.87, 22.06], [278.7, -1.26, 1.15, "O 3.36", 13.25, 17.85], [332.7, -2.38, 1.1, "F 3.97", 11.87, 15.01], [374.7, null, null, null, 10.49, 13.73]]}}, "the_hardest_collision": {"about": "The step with the greatest force on the projectile, before anything had left. Its potential energy counts from the slab at rest and the projectile far away, and is a single point in each method on r²SCAN's structures.", "fs": 16.2, "depth_Å": -2.32, "nearest_atom": "F", "distance_Å": 1.3, "r²SCAN_force_eV_per_Å": 48.0, "the_projectile's_kinetic_energy_eV": 20.84, "potential_energy_eV": {"r²SCAN": 19.44, "r²SCAN+rVV10": 19.31, "PBEsol": 18.49, "RPBE": 19.6}, "the_methods'_spread": "1.11 eV, which is 2% of the impact's energy"}, "afterwards": {"about": "The slab was relaxed in r²SCAN to forces of 0.05 eV/Å, which can leave a few tenths of an eV of strain. The lasting energy is that of this slab, and of each atom or group that was taken out, relaxed and at rest, over the untouched slab's and the free projectile's. The other methods' are single points on r²SCAN's structures.", "lasting_energy_eV (negative is downhill)": {"r²SCAN": 1.17, "r²SCAN+rVV10": 1.21, "PBEsol": 1.12, "RPBE": 0.84}, "methods_on_its_sign": "they agree", "starting_places_with_no_like_atom_within_1_Å": "1 Al and 1 F", "the_furthest_moves_of_over_1_Å": ["F from -0.04 -0.06 1.32 to 5.41 0.27 1.30", "F from 5.51 0.45 1.28 to 7.80 2.89 1.35", "Al from -0.97 -0.06 -0.03 to -1.38 -0.04 -1.04"]}, "starting_structure": {"about": "36 atoms at and beneath the first contact, relaxed in r²SCAN. All places are in Cartesian Å, with x and y from the aim, and z from the host's top. The line of flight crosses x = y = 0 at z = 1.35.", "cell": [[10.29, 10.699, 0.0], [-10.437, 10.699, 0.0], [0.0, 0.0, 25.4]], "r²SCAN_gap_on_these_k-points_eV": 4.71, "atoms": ["F -0.04 -0.06 1.32", "F -4.85 0.45 1.28", "F -1.51 -3.38 0.71", "O -2.63 -0.76 0.00", "Al -0.97 -0.06 -0.03", "Al -4.09 0.25 -0.18", "F -1.02 4.07 -0.18", "Al -2.00 -2.39 -0.52", "O -1.12 1.53 -0.72", "O -3.79 1.91 -0.84", "Al -2.26 2.93 -0.97", "O -0.50 -1.49 -1.09", "O -5.02 -0.86 -1.27", "O 5.34 -0.86 -1.27", "O -3.35 -3.33 -1.28", "O 3.79 1.45 -1.32", "O 1.06 2.91 -1.50", "Al 0.06 4.42 -1.61", "Al 2.78 2.77 -1.72", "F 0.95 0.39 -1.94", "O -1.04 -4.73 -2.01", "Al 4.02 -0.05 -2.14", "Al 0.93 -1.41 -2.23", "Al -0.16 1.75 -2.27", "O 1.38 -3.13 -2.45", "O 2.78 -1.21 -2.54", "O -1.26 3.28 -2.53", "F -1.64 0.59 -2.94", "Al 0.18 -4.15 -3.15", "Al 3.09 -2.90 -3.32", "O 2.91 3.03 -3.49", "O -2.67 -2.12 -3.55", "O 0.01 -1.26 -3.78", "Al -1.69 -0.82 -3.98", "O 0.22 1.99 -4.11", "Al -1.02 3.30 -4.34"]}, "run_times": ["r²SCAN relaxation in VASP (206 atoms): 4,001 s on 32 vCPUs (AMD EPYC).", "single points of a free atom or molecule in VASP, in several spin states (r²SCAN) (1 atoms): 32 s on 16 vCPUs (AMD EPYC).", "a leg of a r²SCAN trajectory in VASP, 7 runs (207 atoms): 5,446 to 7,481 s each on 32 vCPUs (AMD EPYC, Intel Xeon).", "r²SCAN relaxation in VASP, after an impact (206 atoms): 6,536 s on 32 vCPUs (Intel Xeon).", "single points in VASP (r²SCAN, r²SCAN+rVV10, PBEsol, RPBE), 3 runs (206 to 207 atoms): 399 to 824 s each on 32 vCPUs (AMD EPYC, Intel Xeon).", "single points of a free atom or molecule in VASP, in several spin states (r²SCAN, r²SCAN+rVV10, PBEsol, RPBE) (1 atoms): 54 s on 16 vCPUs (AMD EPYC).", "r²SCAN single point in VASP, with Bader's charges by critic2 (206 atoms): 301 s on 32 vCPUs (AMD EPYC)."]}